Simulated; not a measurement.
{"series": "Selective deposition: each precursor on a layer of BuPO₃H₂ [butylphosphonic acid] on wurtzite CoO(0001) with 5.7 bridging OH per nm² (a model of cobalt's native oxide)", "what_changes": "the precursor", "about": "These values are gathered from the members' own records, and the series may have further members that aren't given here. A pair of members is compared in the methods that have both. The methods disagree on it if two put it in opposite orders, each by more than any stated margin, and it's otherwise too close to tell if one is within that margin. Signs are counted likewise. A percentage is null where the mean size is within the margin. Agreement between methods doesn't show that they're right.", "quantities": [{"quantity": "the whole precursor's adsorption energy on the full layer, in eV", "methods_and_checks": ["Plane-wave PAW DFT on slabs in the DFT code. Learned potentials proposed the structures, r²SCAN+rVV10 converged them, and any other method is a single point on those. Energies have no zero-point terms. Each member has the fastest of its searched reactions, by transition-state theory at 250 °C and 10 Pa, so the sort can change along the series. A product can fall back until its by-product leaves, or until a further step uses it up, which is assumed to take a second. An H atom that splits off an arriving molecule on a metal is assumed not to return. The layer is one packing in a small periodic cell, on an ideal slab, and a missing molecule repeats in every cell. A real layer has a range of gaps, and boundaries and dirt, and can spread aside to make room. A co-reactant can also change it, as by hydrolysing a silane's remaining ligands. So these numbers don't say whether a real film grows. No barrier in a layer has been checked against a measurement. Forty cases on layers were searched again, from another seed and with twice the effort. In r²SCAN+rVV10, 76 bound states moved by 0.06 eV on average (5% of the binding), and three were lower by 0.2 to 0.9 eV. 126 reactions' tops moved by 0.15 eV (13% of their mean distance from the gas's level): 12 were lower by 0.2 to 1.3 eV, and 14 higher by 0.2 to 1.0. So the fastest rate at 250 °C moved over a hundredfold on 17 of 75 faces. Both searches share their potentials and their rules for sites, and can miss the same path. These are calculated steps on ideal slabs, and no forecast of whether or where a film grows, even where the methods agree. A rule that we built on such steps called 22 of 50 published cases of selective deposition rightly (44%), where always saying “no selectivity” gets 25. On the cobalt oxide, rev-vdW-DF2 and optB88-vdW nearly close the slab's gap (to 0.1 and 0.2 eV, against 0.9 in r²SCAN+rVV10 and 2.6 in HSE06-D3(BJ)), so their values there deserve less trust. For two layers' loss by heat they put the products 0.4 to 1.1 eV (18 to 36%) below r²SCAN+rVV10's, where HSE06-D3(BJ) put them 0.3 eV above."], "members": [{"member": "Hf(NMe₂)₄ [tetrakis(dimethylamido)hafnium]", "r²SCAN+rVV10": -0.98, "rev-vdW-DF2": -0.86, "optB88-vdW": -1.34, "HSE06-D3(BJ)": -1.01}, {"member": "MoCl₅ [molybdenum pentachloride]", "r²SCAN+rVV10": -1.95, "rev-vdW-DF2": -1.64, "optB88-vdW": -2.0, "HSE06-D3(BJ)": -1.4}, {"member": "MoO₂Cl₂ [dichlorodioxomolybdenum]", "r²SCAN+rVV10": -1.14, "rev-vdW-DF2": -0.9, "optB88-vdW": -1.24, "HSE06-D3(BJ)": -1.28}, {"member": "Ru(EtCp)₂ [bis(ethylcyclopentadienyl)ruthenium]", "r²SCAN+rVV10": -0.99, "rev-vdW-DF2": -0.87, "optB88-vdW": -1.3, "HSE06-D3(BJ)": -0.97}]}, {"quantity": "the energy of the fastest reaction's top on the full layer, from the reactants, in eV"}, {"quantity": "the whole precursor's adsorption energy on the layer with one molecule missing, in eV", "methods_and_checks": ["Plane-wave PAW DFT on slabs in the DFT code. Learned potentials proposed the structures, r²SCAN+rVV10 converged them, and any other method is a single point on those. Energies have no zero-point terms. Each member has the fastest of its searched reactions, by transition-state theory at 250 °C and 10 Pa, so the sort can change along the series. A product can fall back until its by-product leaves, or until a further step uses it up, which is assumed to take a second. An H atom that splits off an arriving molecule on a metal is assumed not to return. The layer is one packing in a small periodic cell, on an ideal slab, and a missing molecule repeats in every cell. A real layer has a range of gaps, and boundaries and dirt, and can spread aside to make room. A co-reactant can also change it, as by hydrolysing a silane's remaining ligands. So these numbers don't say whether a real film grows. No barrier in a layer has been checked against a measurement. Forty cases on layers were searched again, from another seed and with twice the effort. In r²SCAN+rVV10, 76 bound states moved by 0.06 eV on average (5% of the binding), and three were lower by 0.2 to 0.9 eV. 126 reactions' tops moved by 0.15 eV (13% of their mean distance from the gas's level): 12 were lower by 0.2 to 1.3 eV, and 14 higher by 0.2 to 1.0. So the fastest rate at 250 °C moved over a hundredfold on 17 of 75 faces. Both searches share their potentials and their rules for sites, and can miss the same path. These are calculated steps on ideal slabs, and no forecast of whether or where a film grows, even where the methods agree. A rule that we built on such steps called 22 of 50 published cases of selective deposition rightly (44%), where always saying “no selectivity” gets 25. On the cobalt oxide, rev-vdW-DF2 and optB88-vdW nearly close the slab's gap (to 0.1 and 0.2 eV, against 0.9 in r²SCAN+rVV10 and 2.6 in HSE06-D3(BJ)), so their values there deserve less trust. For two layers' loss by heat they put the products 0.4 to 1.1 eV (18 to 36%) below r²SCAN+rVV10's, where HSE06-D3(BJ) put them 0.3 eV above."], "members": [{"member": "Hf(NMe₂)₄ [tetrakis(dimethylamido)hafnium]", "r²SCAN+rVV10": -1.15, "rev-vdW-DF2": -1.08, "optB88-vdW": -1.6, "HSE06-D3(BJ)": -1.12}, {"member": "MoCl₅ [molybdenum pentachloride]", "r²SCAN+rVV10": -2.45, "rev-vdW-DF2": -1.65, "optB88-vdW": -2.03, "HSE06-D3(BJ)": -1.82}, {"member": "MoO₂Cl₂ [dichlorodioxomolybdenum]", "r²SCAN+rVV10": -2.2, "rev-vdW-DF2": -1.83, "optB88-vdW": -2.11, "HSE06-D3(BJ)": -2.14}, {"member": "Ru(EtCp)₂ [bis(ethylcyclopentadienyl)ruthenium]", "r²SCAN+rVV10": -1.13, "rev-vdW-DF2": -0.96, "optB88-vdW": -1.42, "HSE06-D3(BJ)": -1.13}]}, {"quantity": "the energy of the fastest reaction's top on the layer with one molecule missing, from the reactants, in eV"}]}